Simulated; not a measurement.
{"film": "amorphous In–Ga oxide (In:Ga = 1:2)", "defect": "an added O₂ molecule", "series": "O₂ molecules in amorphous In–Ga oxide (In:Ga = 1:2), from site to site", "method": "Plane-wave PAW DFT in our DFT code, at the one k-point (¼, ¼, ¼) and at the film's own fixed lattice. r²SCAN found the structures, with the middle of a smooth cutoff at 330 eV in the searches and then at 540 eV. HSE06, DD-PBE0 and HISS are single points at those structures, at 510 eV. DD-PBE0 has 1/ε∞ = 0.284 of exact exchange, by the film's calculated ε∞, and HISS is a double range-separated hybrid. An even number of electrons was relaxed without spin, and then tested for a lower magnetic state in r²SCAN, but not in the hybrids. \"HSE06, relaxed\" is no single point, but has each structure converged again in HSE06. At each charge DFT relaxed starting structures about the site. Where a first round of those gave a form of the wanted sort, with an even number of electrons, a learned potential proposed more. The lowest form of that sort was taken, which needn't be the lowest in the cell. Where hops were searched, it then settled, step by step, into any lower minimum that it reaches with its charge kept, either over less than 0.2 eV or, if that minimum is no hop away, by a way no higher than its lowest hop. The film wasn't annealed about it. The two added O stay bonded: as a molecule at 0, a superoxide at −1 and a peroxide at −2. Unlike other even forms, the molecule was relaxed with spin, as a triplet, and has to keep at least 1.4 of its spin of 2 on its own atoms. Two separate added O may lie lower, and so may the charge −4, as two oxide ions. The first starts lay within about 3.5 Å of the chosen O, and were followed wherever they relaxed to. No dispersion correction was added, which would lower a molecule's energy in the film. Its turning and rattling are treated as harmonic vibrations, which is crude in a wide void. A hop moves the defect by over 1.5 Å, or changes which anions are bonded to each other. It keeps its charge all the way, and in r²SCAN has a barrier back of at least 0.15 eV. Ways on which the charge leaves for a band weren't aimed at, and don't count. A hop may only cross the void that it's in, and leaving that can take several times as much, so the lowest doesn't show how mobile it is. It starts beside its cell's widest void, so the barriers to leaving that are probably higher than those between narrower places. Only the triplet's moves to other voids were aimed at, and at most sites only to those in which the molecule has at least 1.6 of its spin. That shuts out narrow voids, and any where it shares its spin with the film's O. A way counts if it keeps 1.4 at every minimum, though it may have less at a saddle. Splitting, or bonding to the film's O as a singlet, may be easier. A hop's barrier is r²SCAN's highest saddle over the start, with no zero-point energy or correction for images. Where it has several, those within 0.1 eV of that one were tested too, and some lower ones, as where its prefactor is large. Its rate adds the waiting time over any of them that lengthens the wait by a quarter or more in some method. An untested one may still be the slowest. A rate is along that one way, and counts no time in any minimum but the start. A hop's end may fall further. A single hop may be undone, so these aren't the activation energies of diffusion. Climbing-image nudged elastic bands (NEBs) ran towards the likeliest neighbouring minima. A saddle was sought at each hump, and any that converged was relaxed down both sides, until saddles, or NEBs with no hump, joined the two ends, or a few rounds had run. The lowest hops found are given, with each sort of end in turn. Rates are from harmonic transition-state theory with quantum modes and no thermal expansion, times Skodje and Truhlar's tunnelling factor for a parabolic barrier. A prefactor is one saddle's rate divided by exp(−barrier/kT), so it includes the zero-point energy, which the barrier leaves out. Every method's rate has r²SCAN's prefactor, in which any other mode within 15 cm⁻¹ of zero counts as 15. The modes are the whole cell's, at the lower cutoff. Structures and charges are r²SCAN's. A way that was still unjoined after a few rounds of NEBs was dropped, unless those put it under every joined hop, in which case more were run. In, Ga and Zn count as bonded to O, F or N within 2.65, 2.35 and 2.5 Å, and to Cl within 0.35 more. Two anions are bonded within 2.1 Å, or 2.3 with Cl. A metal's count of O leaves out an added O₂. Its bond to O is broken or made if it passes that length by 0.15 Å on both sides.", "film's_making": "The film is modelled by 8 cubic, periodic and stoichiometric cells of 180 atoms, with no surface and no hydrogen of their own. A learned potential cooled each from a melt, at 10 K/ps from 1,900 to 700 K, at no pressure. r²SCAN relaxed the cells to zero pressure, though a cube keeps a shear stress of about 1 GPa, and aged them: it put a vacancy (neutral, and +2) or a proton at each O, or a hydride beside each metal atom, relaxed, undid that and relaxed again, and kept any form that was over 0.04 eV lower with no O–O or metal–metal bond. A wider search can still find lower ones. A sputtered or ALD film isn't made so, and its structure may differ.", "known_errors": "At 14 sites of seven such defects in two compositions, r²SCAN's search was repeated with about twice the starts and paths. Two, of F and Cl in an O's place, found lower starts and hadn't ended. Of the others' 14 lowest barriers, eight stayed within 0.05 eV, and six fell, by 3 to 23%, so a lower hop is often missed. Converged again in cells four times as large, in r²SCAN at the lower cutoff, 13 barriers moved by 0.06 eV (root mean square; 4% of their mean), and one of them by about 20%. Another, which moves 26 atoms, didn't converge there. At the same structures, 94 r²SCAN barriers, none of them O₂'s, differed in VASP by 0.05 eV (root mean square; 4% of their mean), and the oxide ion's by 9%. Against the RPA at the same structures, 131 barriers of F, Cl, N₂ and the oxide ion differed by 8% in r²SCAN, 4% in HSE06, 5% in DD-PBE0 and 14% in HISS (root mean squares, over their mean of 1.3 eV). These defects' prefactors weren't tested, and nor was the harmonic approximation.", "lab_check": "We know of no measured barrier or rate that is surely this defect's, so these values are unchecked.", "cell": {"atoms": "In24 Ga48 O108", "side_Å": 13.18, "film's_density_g/cm³": 5.82}, "site": "cell 8, site 87, an O that was chosen beside its cell's widest void", "charges": [{"charge": "0", "start": {"it_is": "a triplet O₂ molecule", "bonds": ["O–O at 1.228 Å"], "its_anions": [{"atom": "O", "its_metals_(and_how_many_O_each_has)": "In at 2.48 Å (4 O)", "Bader_charge_e": -0.18, "spin": 0.76}, {"atom": "O", "its_metals_(and_how_many_O_each_has)": "none", "Bader_charge_e": -0.03, "spin": 0.94}]}, "other_charges'_lowest_forms,_with_electrons_at_the_conduction_edge": {"−1": {"away_Å": 3.5, "over_this_start,_with_that_move_but_no_barrier_eV": {"r²SCAN": -0.63, "HSE06": -0.83, "DD-PBE0": -1.26, "HISS": -1.21, "HSE06, relaxed": -0.84}}, "−2": {"away_Å": 3.6, "over_this_start,_with_that_move_but_no_barrier_eV": {"r²SCAN": -1.2, "HSE06": -1.57, "DD-PBE0": -2.43, "HISS": -2.33, "HSE06, relaxed": -1.63}}}, "search": "12 relaxations at neighbouring places, 6 NEBs and 10 saddles, some of which may be the same", "hops": [{"hop": "O₂ moves to another place", "its_move_Å": 2.8, "saddles_on_the_way": 1, "film's_change": {"furthest_move": "O by 2.81 Å", "move_over_0.5_Å": "2 O", "bonds_made": "1 In–O"}, "saddle": {"its_unstable_mode_moves_most": "O", "bonds": ["O–O at 1.213 Å"], "its_anions": [{"atom": "O", "its_metals_(and_how_many_O_each_has)": "none", "Bader_charge_e": -0.09, "spin": 0.88}, {"atom": "O", "its_metals_(and_how_many_O_each_has)": "none", "Bader_charge_e": -0.07, "spin": 0.89}], "atoms_within_3.5_Å_of_the_moving_O_xyz": "O 0.00 0.00 0.00; O -0.13 -0.15 -1.20; O -1.41 -1.64 1.18; O 0.56 2.35 -0.70; O 2.52 0.38 -0.03; O -2.45 0.62 -0.85; Ga 1.72 1.95 0.63; O 1.08 -2.24 -1.10; In -0.78 -2.90 -0.34; In -2.89 -0.01 1.09; In -1.46 2.52 -1.32; Ga -0.29 -1.77 2.66; In 2.51 -1.99 0.34; O 1.47 -1.98 2.23; O -1.98 1.54 2.23; O 1.14 2.18 2.39; In 1.52 1.86 -2.51", "imaginary_wavenumber_cm⁻¹": 64}, "end": {"it_is": "a triplet O₂ molecule", "bonds": ["O–O at 1.227 Å"], "its_anions": [{"atom": "O", "its_metals_(and_how_many_O_each_has)": "none", "Bader_charge_e": -0.25, "spin": 0.68}, {"atom": "O", "its_metals_(and_how_many_O_each_has)": "none", "Bader_charge_e": 0.02, "spin": 0.98}]}, "end_over_the_start_eV": {"r²SCAN": 0.14, "HSE06": 0.23, "DD-PBE0": 0.25, "HISS": 0.31, "HSE06, relaxed": 0.21}, "barrier_eV": {"r²SCAN": 0.34, "HSE06": 0.27, "DD-PBE0": 0.26, "HSE06, relaxed": 0.28}, "barrier's_range_across_methods": {"eV": 0.1, "percent_of_their_mean": 36}, "zero-point_change_eV": 0.0, "rates": {"100 °C": {"prefactor_THz": 3.5, "log10_of_the_rate_per_second": {"r²SCAN": 7.9, "HSE06": 8.9, "DD-PBE0": 9.0, "HISS": 9.2, "HSE06, relaxed": 8.7}, "range_in_decades": 1.3}, "250 °C": {"prefactor_THz": 3.7, "log10_of_the_rate_per_second": {"r²SCAN": 9.3, "HSE06": 10.0, "DD-PBE0": 10.1, "HISS": 10.2, "HSE06, relaxed": 9.8}, "range_in_decades": 1.0}, "400 °C": {"prefactor_THz": 3.8, "log10_of_the_rate_per_second": {"r²SCAN": 10.0, "HSE06": 10.6, "DD-PBE0": 10.6, "HISS": 10.8, "HSE06, relaxed": 10.4}, "range_in_decades": 0.7}}, "notes": ["In HSE06, DD-PBE0 and HISS there is little or no barrier back, so the end wouldn't last."]}], "barriers_of_the_other_hops_that_were_found,_in_r²SCAN_at_the_lower_cutoff_eV": [0.95], "notes": ["In r²SCAN, HSE06, DD-PBE0, HISS and relaxed HSE06, another charge's lowest form lies under the top of every hop that was found, so it may sooner change its charge in a film that has free electrons. Doing so in place may take more."]}], "note_on_the_runs": "A run of rough relaxations has up to four, with the time of all and the steps of the longest.", "run_times": ["rough r²SCAN relaxations of a search, in our DFT code, 3 runs (182 atoms): 750 to 2,143 s each on 8 vCPUs (AMD EPYC, Intel Xeon).", "rough r²SCAN bands, with their saddles and descents, in our DFT code, 6 runs (182 atoms): 1,920 to 12,374 s each on 8 vCPUs (AMD EPYC, AMD EPYC 9755, Intel Xeon).", "r²SCAN saddle search and single point, in our DFT code (182 atoms): 398 s on 16 vCPUs (AMD EPYC).", "single points in HSE06, DD-PBE0, HISS, with the search for lower states, in our DFT code, 2 runs (182 atoms): 198 to 327 s each on one H100.", "HSE06 saddle search and single point, in our DFT code (182 atoms): 100 s on one H100.", "r²SCAN relaxation and single point, in our DFT code (182 atoms): 650 s on 16 vCPUs (AMD EPYC).", "HSE06 relaxation and single point, in our DFT code (182 atoms): 80 s on one H100.", "the whole cell's rough r²SCAN force constants, by finite differences, in our DFT code, 2 runs (182 atoms): 368 to 398 s each on one H100."]}